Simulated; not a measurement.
{"material": "Fm-3m Rb₂PbCl₆(100) on P-1 HfZrO₄(001) [baddeleyite (001)]", "family": "junctions of semiconductors and insulators", "design": {"substrate": "HfZrO4", "film": "Rb2PbCl6", "fit": 1}, "method": "One abrupt interface between two stoichiometric slabs in vacuum, at 0 K, with the film strained to the substrate. Indices are on the axes of each space group's standard setting. Each crystal was relaxed beforehand in r²SCAN+rVV10 in VASP. The learned potential PET-MAD ranked its faces and endings, and with D3 chose the arrangement, and but for magnetic metals and some other magnets set the film's thinning and inner displacements and each slab's far face, which DFT holds as they are. r²SCAN+rVV10 in our DFT code (PAW, 480 eV, dipole correction) relaxed up to 6 Å on each side of the interface, and the same atoms of each slab alone, for up to three pairs of endings. The values are those of the pair with the highest work of separation less the cost of its two cuts, which is the potential's less what the bare slabs gain in DFT. Band edges are those of the unstrained bulk crystals in HSE06, plus any spin–orbit shift from r²SCAN in VASP, lined up by the atoms' potentials in each slab's middle, and followed to the interface along any field there.", "check_against_measurements": {"summary": "The valence offsets were compared with published measurements on 103 pairs, whatever face was measured, and the conduction offsets on 40, many of them derived from measured gaps. They were 0.91 and 0.93 eV off (root mean square). Half of the valence offsets were within 0.38 eV, but 19 missed by over 1 eV, and the worst by 3.9 eV. Sorted afterwards, those with a face that is said to be made neutral by a partly filled plane, or with a warning of a field, did no better than predicting no change, and those with a gap of over 6 eV were about 1.2 eV off. The work and the dipole are unchecked. About a fifth of the library was added after this comparison: most of its magnets, ordered alloys and semimetals, every crystal of over 24 atoms, and those with Pr, Nd or a noble gas.", "properties": {"valence offset": {"bar": "missed, with a mean error in a change of 0.92 eV, against a bar of 0.35 and 1.76 for predicting no change", "least_change_taken_as_resolved": "0.95 eV"}, "conduction offset": {"bar": "missed, with a mean error in a change of 0.70 eV, against a bar of 0.35 and 1.42 for predicting no change", "least_change_taken_as_resolved": "0.95 eV"}}}, "known_limit": "Our DFT code often warns that a k-mesh, which is shifted off Γ, lacks the crystal's symmetry. For 107 bulk crystals with that warning, the HSE06 gaps were within 0.1 eV of VASP's. Its effect on the slabs is untested.", "warnings": ["HfZrO₄ is a small ordered cell, which stands for a crystal whose mixed atoms are usually disordered. Its gap and band edges may differ from a random one's by a few tenths of an eV.", "Nothing tests how far the two crystals would react in time, or whether this interface could be grown. Other faces, endings or oxygen contents can give very different values."], "caution": "Some of these results are doubtful; see the notes after them.", "substrate": {"formula": "HfZrO4", "space_group": "P-1", "lattice_lengths_A": [5.118, 5.194, 5.295], "face": "(001)", "cells_in_the_ending": 1, "outer_planes_before_relaxing": "O, ZrO at 0.8 Å, HfO at 1.6 Å, O₂ at 2.5 Å (the cut goes through a plane of O₂, and leaves it partly filled, with O)", "on_the_relaxed_bare_face": "each element's outermost atom lies at a depth of 0.0 Å for O, 0.9 Å for Zr and 1.2 Å for Hf", "hse06_gap_eV": 5.37, "r2scan_rvv10_gap_without_spin_orbit_coupling_eV": 4.29, "spin_orbit_coupling_included": true, "bare_ionisation_energy_eV": 8.3, "bare_electron_affinity_eV": 2.93}, "film": {"formula": "Rb2PbCl6", "space_group": "Fm-3m", "lattice_lengths_A": [10.141, 10.141, 10.141], "face": "(100)", "cells_in_the_ending": 1, "outer_planes_before_relaxing": "RbCl, PbCl₄ at 2.5 Å (the cut goes through a plane of Rb₂Cl₂, and leaves it partly filled, with RbCl)", "on_the_relaxed_bare_face": "each element's outermost atom lies at a depth of 0.0 Å for Cl, 0.6 Å for Rb and 2.5 Å for Pb", "note": "The lattice lengths are the unstrained crystal's, and the bare levels the strained film's.", "hse06_gap_eV": 2.28, "r2scan_rvv10_gap_without_spin_orbit_coupling_eV": 1.46, "spin_orbit_coupling_included": true, "bare_ionisation_energy_eV": 6.95, "bare_electron_affinity_eV": 4.68}, "fit": "1 cell of Rb₂PbCl₆(100) on 2 of HfZrO₄(001), with [01-1] along [1-10], in 53.2 Å² and 141 atoms; the film is strained by +2.4% and +0.9% in the plane and −1.6% along its normal", "values": {"valence_offset_eV": -0.31, "conduction_offset_eV": -3.4, "work_of_separation_J_per_m2": 0.36, "shortest_distance_across_A": 2.73, "interface_dipole_eV": -1.66, "alignment": "staggered (type II), with the lower conduction edge in Rb₂PbCl₆ and the higher valence edge in HfZrO₄"}, "standard_errors": {}, "definitions": {"valence_offset_eV": "The film's valence edge less the substrate's.", "conduction_offset_eV": "The film's conduction edge less the substrate's.", "work_of_separation_J_per_m2": "The energy to part the interface into two relaxed slabs, with the film still strained.", "shortest_distance_across_A": "The shortest distance between an atom of the substrate and one of the film.", "interface_dipole_eV": "How far joining raises the film's levels against the substrate's, from where a common vacuum level puts them."}, "search": ["the learned potential PET-MAD, with D3's dispersion, relaxed 32 placings of 2 pairs of endings, and has a work of separation of 0.41 J/m² for this one", "HfZrO₄ ends, before relaxing and in one cell of its face, in O, ZrO at 0.8 Å, HfO at 1.6 Å, O₂ at 2.5 Å (the cut goes through a plane of O₂, and leaves it partly filled, with O)", "Rb₂PbCl₆ ends, before relaxing and in one cell of its face, in RbCl, PbCl₄ at 2.5 Å (the cut goes through a plane of Rb₂Cl₂, and leaves it partly filled, with RbCl)", "HfZrO₄'s indices are on its ordered cell's axes, and its (001) is the (001) face of its parent baddeleyite"], "other_endings": ["in the same DFT with HfZrO₄ ending in O, HfO at 0.8 Å, ZrO at 1.5 Å, O₂ at 2.5 Å (the cut goes through a plane of O₂, and leaves it partly filled, with O), which ranks 0.06 J/m² behind: valence offset −0.45 eV, conduction offset −3.54 eV, dipole −1.86 eV and work of separation 0.35 J/m², with a bare ionisation energy of 8.36 eV for HfZrO₄ and Cl–Hf nearest across (its joined cell's furthest atom, of Cl, moved 0.98 Å)"], "bonding": "shortest distance across 2.73 Å (Cl–Zr, the film's atom first); contacts within 1.17 times their covalent radii and 0.7 Å of both atoms' shortest: Cl–Zr 1.9 per nm² at 2.73 Å, Rb–O 1.9 per nm² at 2.80 Å", "structure": {"cell_A": [[-5.106, 5.194, 0.0], [-5.131, -5.194, 0.0], [0.0, 0.0, 60.48]], "symbols": "O O Zr Hf O O O O Hf Zr O O O O Zr Hf O O O O Hf Zr O O O O Zr Hf O O O O Hf Zr O O O O Zr Hf O O O O Hf Zr O O O O Zr Hf O O O O Hf Zr O O O O Zr Hf O O O O Hf Zr O O O O Zr Hf O O O O Hf Zr O O O O Zr Hf O O O O Hf Zr O O Rb Cl Pb Cl Cl Cl Cl Cl Rb Rb Cl Pb Cl Cl Cl Cl Cl Rb Rb Cl Pb Cl Cl Cl Cl Cl Rb Rb Cl Pb Cl Cl Cl Cl Cl Rb Rb Cl Pb Cl Cl Cl Cl Cl Rb", "substrate_atoms": 96, "positions_from_the_learned_potential_A": [[-7.44, -1.47, 6.68], [-5.14, -4.12, 7.02], [-8.68, -0.18, 7.57], [-6.31, -2.71, 7.85], [-4.76, 3.68, 8.34], [-2.76, 1.36, 8.74], [-7.5, -1.19, 9.25], [-5.56, -3.47, 9.78], [-3.85, 2.86, 10.16], [-1.61, 0.26, 10.54], [-5.05, 4.31, 10.9], [-3.2, 1.36, 11.5], [-7.86, -1.33, 11.81], [-0.9, 0.89, 12.5], [-9.41, -0.19, 12.77], [-7.2, -2.78, 13.2], [-5.47, -1.71, 13.48], [-3.63, 1.3, 14.18], [-8.27, -1.25, 14.4], [-6.44, -3.44, 15.1], [-4.7, 2.83, 15.38], [-2.49, 0.24, 15.8], [-5.88, -0.85, 16.08], [-4.07, 1.37, 16.79], [-8.69, -1.33, 17.01], [-1.76, 0.88, 17.72], [-5.15, -0.21, 17.99], [-2.93, 2.4, 18.42], [-6.34, -1.72, 18.7], [-4.5, 1.28, 19.4], [-4.0, 3.93, 19.62], [-2.18, 1.75, 20.32], [-5.58, -2.38, 20.6], [-3.36, 0.23, 21.03], [-6.75, -0.86, 21.3], [-4.91, 1.36, 21.98], [-4.45, 3.86, 22.3], [-2.61, 0.9, 22.91], [-6.02, -0.23, 23.23], [-3.81, 2.37, 23.64], [-7.22, -1.72, 23.92], [-5.27, -3.97, 24.55], [-4.88, 3.89, 25.1], [-2.93, 1.6, 25.49], [-6.47, -2.4, 25.83], [-4.17, 0.22, 26.16], [-7.51, -0.95, 26.66], [-5.37, -3.51, 27.1], [-2.32, -1.47, 6.68], [-5.13, 1.07, 7.02], [-3.56, -0.18, 7.57], [-6.3, 2.48, 7.85], [-4.77, -1.52, 8.34], [-7.87, 1.36, 8.74], [-2.38, -1.19, 9.25], [-5.55, 1.72, 9.78], [-3.86, -2.34, 10.16], [-6.73, 0.26, 10.54], [-5.06, -0.89, 10.9], [-8.32, 1.36, 11.5], [-2.74, -1.33, 11.81], [-6.02, 0.89, 12.5], [-4.29, -0.19, 12.77], [-7.19, 2.41, 13.2], [-5.46, 3.48, 13.48], [-8.75, 1.3, 14.18], [-3.15, -1.25, 14.4], [-6.43, 1.76, 15.1], [-4.72, -2.37, 15.38], [-7.61, 0.24, 15.8], [-5.87, 4.34, 16.08], [-4.09, -3.83, 16.79], [-3.58, -1.33, 17.01], [-6.88, 0.88, 17.72], [-5.14, 4.99, 17.99], [-2.95, -2.79, 18.42], [-6.32, 3.47, 18.7], [-4.51, -3.91, 19.4], [-4.01, -1.26, 19.62], [-7.29, 1.75, 20.32], [-5.57, 2.82, 20.6], [-8.47, 0.23, 21.03], [-1.63, -0.86, 21.3], [-4.92, -3.83, 21.98], [-4.43, -1.34, 22.27], [-7.7, 0.91, 22.9], [-0.92, -0.23, 23.28], [-3.78, -2.82, 23.66], [-2.09, -1.69, 24.05], [-5.31, 1.25, 24.54], [-4.89, -1.31, 24.93], [-8.03, 1.61, 25.53], [-6.48, 2.8, 26.03], [-9.23, 0.23, 26.31], [-2.62, -0.98, 26.8], [-5.4, 1.42, 27.12], [-2.15, 1.54, 53.24], [-4.7, 4.12, 53.8], [-4.69, 4.14, 51.25], [-2.12, -1.03, 51.22], [-7.29, -1.09, 51.22], [-4.69, 1.59, 51.2], [-4.72, -3.71, 51.22], [-4.69, 4.15, 48.72], [-7.26, 1.54, 48.76], [-2.14, 1.54, 48.64], [-4.71, -1.06, 48.73], [-4.71, -1.05, 46.2], [-7.25, -1.06, 46.2], [-2.17, -1.05, 46.2], [-4.71, -3.6, 46.2], [-4.71, 1.5, 46.2], [-4.71, -1.05, 43.68], [-2.15, 1.54, 43.71], [-7.26, 1.55, 43.71], [-4.7, 4.14, 43.74], [-4.7, 4.14, 41.21], [-2.13, -1.06, 41.21], [-7.29, -1.05, 41.21], [-4.69, 1.59, 41.21], [-4.72, -3.7, 41.22], [-4.7, 4.14, 38.69], [-7.26, 1.54, 38.72], [-2.14, 1.55, 38.72], [-4.71, -1.05, 38.75], [-4.71, -1.05, 36.22], [-7.25, -1.06, 36.23], [-2.17, -1.05, 36.23], [-4.71, -3.6, 36.22], [-4.71, 1.5, 36.23], [-4.74, -1.06, 33.68], [-2.14, 1.54, 33.82], [-7.26, 1.53, 33.73], [-4.61, 4.15, 33.76], [-4.7, 4.13, 31.26], [-2.13, -1.04, 31.31], [-7.32, -1.11, 31.06], [-4.76, 1.6, 31.19], [-4.69, -3.73, 31.14], [-4.94, 4.11, 28.44], [-2.17, 1.4, 29.13]], "relaxed_positions_A": [[-7.44, -1.47, 6.68], [-5.14, -4.12, 7.02], [-8.68, -0.18, 7.57], [-6.31, -2.71, 7.85], [-4.76, 3.68, 8.34], [-2.76, 1.36, 8.74], [-7.5, -1.19, 9.25], [-5.56, -3.47, 9.78], [-3.85, 2.86, 10.16], [-1.61, 0.26, 10.54], [-5.05, 4.31, 10.9], [-3.2, 1.36, 11.5], [-7.86, -1.33, 11.81], [-0.9, 0.89, 12.5], [-9.41, -0.19, 12.77], [-7.2, -2.78, 13.2], [-5.47, -1.71, 13.48], [-3.63, 1.3, 14.18], [-8.27, -1.25, 14.4], [-6.44, -3.44, 15.1], [-4.7, 2.83, 15.38], [-2.49, 0.24, 15.8], [-5.88, -0.85, 16.08], [-4.07, 1.37, 16.79], [-8.69, -1.33, 17.01], [-1.76, 0.88, 17.72], [-5.15, -0.21, 17.99], [-2.93, 2.4, 18.42], [-6.34, -1.72, 18.7], [-4.5, 1.28, 19.4], [-4.0, 3.93, 19.62], [-2.18, 1.75, 20.32], [-5.58, -2.38, 20.6], [-3.36, 0.23, 21.03], [-6.75, -0.86, 21.3], [-4.92, 1.36, 21.99], [-4.44, 3.87, 22.3], [-2.61, 0.89, 22.92], [-6.03, -0.23, 23.23], [-3.8, 2.37, 23.64], [-7.22, -1.73, 23.92], [-5.27, -3.98, 24.56], [-4.87, 3.89, 25.1], [-2.92, 1.59, 25.49], [-6.47, -2.41, 25.83], [-4.17, 0.22, 26.16], [-7.52, -0.96, 26.67], [-5.38, -3.53, 27.1], [-2.32, -1.47, 6.68], [-5.13, 1.07, 7.02], [-3.56, -0.18, 7.57], [-6.3, 2.48, 7.85], [-4.77, -1.52, 8.34], [-7.87, 1.36, 8.74], [-2.38, -1.19, 9.25], [-5.55, 1.72, 9.78], [-3.86, -2.34, 10.16], [-6.73, 0.26, 10.54], [-5.06, -0.89, 10.9], [-8.32, 1.36, 11.5], [-2.74, -1.33, 11.81], [-6.02, 0.89, 12.5], [-4.29, -0.19, 12.77], [-7.19, 2.41, 13.2], [-5.46, 3.48, 13.48], [-8.75, 1.3, 14.18], [-3.15, -1.25, 14.4], [-6.43, 1.76, 15.1], [-4.72, -2.37, 15.38], [-7.61, 0.24, 15.8], [-5.87, 4.34, 16.08], [-4.09, -3.83, 16.79], [-3.58, -1.33, 17.01], [-6.88, 0.88, 17.72], [-5.14, 4.99, 17.99], [-2.95, -2.79, 18.42], [-6.32, 3.47, 18.7], [-4.51, -3.91, 19.4], [-4.01, -1.26, 19.62], [-7.29, 1.75, 20.32], [-5.57, 2.82, 20.6], [-8.47, 0.23, 21.03], [-1.63, -0.86, 21.3], [-4.93, -3.83, 21.99], [-4.43, -1.34, 22.27], [-7.7, 0.91, 22.91], [-0.92, -0.22, 23.27], [-3.78, -2.83, 23.65], [-2.08, -1.7, 24.04], [-5.3, 1.24, 24.54], [-4.89, -1.31, 24.94], [-8.02, 1.6, 25.53], [-6.48, 2.79, 26.0], [-9.23, 0.24, 26.31], [-2.58, -0.98, 26.79], [-5.38, 1.44, 27.12], [-2.15, 1.54, 53.21], [-4.69, 4.13, 53.78], [-4.69, 4.14, 51.22], [-2.12, -1.02, 51.19], [-7.29, -1.09, 51.19], [-4.68, 1.59, 51.17], [-4.72, -3.71, 51.19], [-4.69, 4.15, 48.69], [-7.26, 1.54, 48.73], [-2.14, 1.55, 48.62], [-4.71, -1.06, 48.71], [-4.71, -1.05, 46.17], [-7.25, -1.06, 46.18], [-2.17, -1.05, 46.17], [-4.71, -3.6, 46.17], [-4.7, 1.5, 46.18], [-4.71, -1.05, 43.65], [-2.14, 1.54, 43.68], [-7.26, 1.55, 43.68], [-4.69, 4.14, 43.71], [-4.69, 4.14, 41.19], [-2.13, -1.06, 41.19], [-7.29, -1.05, 41.19], [-4.69, 1.59, 41.19], [-4.72, -3.7, 41.19], [-4.7, 4.14, 38.66], [-7.26, 1.54, 38.69], [-2.14, 1.55, 38.69], [-4.71, -1.05, 38.72], [-4.71, -1.05, 36.2], [-7.25, -1.06, 36.2], [-2.17, -1.05, 36.2], [-4.71, -3.6, 36.2], [-4.7, 1.5, 36.2], [-4.73, -1.05, 33.67], [-2.14, 1.55, 33.75], [-7.25, 1.53, 33.67], [-4.61, 4.15, 33.77], [-4.69, 4.15, 31.25], [-2.11, -1.04, 31.33], [-7.31, -1.09, 31.1], [-4.73, 1.62, 31.24], [-4.72, -3.72, 31.22], [-4.88, 4.11, 28.56], [-2.17, 1.39, 29.12]], "largest_force_eV_per_A": 0.019}, "notes_on_the_results": {"warnings": ["HfZrO₄'s bare levels, and so the dipole, are those of its partly filled plane, and may be far from a real surface's. So may the line-up, where the crystals hardly bond.", "Rb₂PbCl₆'s bare levels, and so the dipole, are those of its partly filled plane, and may be far from a real surface's. So may the line-up, where the crystals hardly bond."]}, "run_times": ["structure search with the learned potential PET-MAD and D3 (141 atoms): 364 s on 16 vCPUs (AMD EPYC).", "r²SCAN+rVV10 potentials and edges of a bulk crystal in our DFT code, 2 runs (9 to 12 atoms): 5 to 6 s each on 16 vCPUs (AMD EPYC).", "HSE06 band edges of a bulk crystal in our DFT code, 2 runs (9 to 12 atoms): 6 to 9 s each on 16 vCPUs (AMD EPYC).", "r²SCAN+rVV10 relaxation of a slab in our DFT code, 5 runs (45 to 141 atoms): 43 to 557 s each on 16 vCPUs (AMD EPYC, Intel Xeon).", "r²SCAN+rVV10 single point of a slab in our DFT code, 5 runs (45 to 141 atoms): 62 to 558 s each on 16 vCPUs (AMD EPYC, Intel Xeon)."]}